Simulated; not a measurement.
{"film": "amorphous In–Ga–Zn oxide (In:Ga:Zn = 1:1:2)", "defect": "one added Cl", "series": "Added Cl atoms in amorphous In–Ga–Zn oxide (In:Ga:Zn = 1:1:2), from site to site", "method": "Plane-wave PAW DFT in our DFT code, at the one k-point (¼, ¼, ¼) and at the film's own fixed lattice. r²SCAN found the structures, with the middle of a smooth cutoff at 330 eV in the searches and then at 540 eV. HSE06, DD-PBE0 and HISS are single points at those structures, at 510 eV. DD-PBE0 has 1/ε∞ = 0.28 of exact exchange, by the film's calculated ε∞, and HISS is a double range-separated hybrid. An even number of electrons was relaxed without spin, and then tested for a lower magnetic state in r²SCAN, but not in the hybrids. \"HSE06, relaxed\" is no single point, but has each structure converged again in HSE06. At each charge DFT relaxed starting structures about the site. Where a first round of those gave a form of the wanted sort, with an even number of electrons, a learned potential proposed more. The lowest form of that sort was taken, which needn't be the lowest in the cell. Where hops were searched, it then settled, step by step, into any lower minimum that it reaches with its charge kept, either over less than 0.2 eV or, if that minimum is no hop away, by a way no higher than its lowest hop. The film wasn't annealed about it. Only the ion Cl⁻ was searched, between the film's atoms or in the place of an O that it pushes out. The first starts lay within about 3.5 Å of the chosen O, and were followed wherever they relaxed to. A hop moves the defect by over 1.5 Å, or changes which anions are bonded to each other. It keeps its charge all the way, and in r²SCAN has a barrier back of at least 0.15 eV. Ways on which the charge leaves for a band weren't aimed at, and don't count. A move of under 2.5 Å counts only if the ion both loses a metal and gains one. Changing places with an O was hardly searched. A hop may only cross the void that it's in, and leaving that can take several times as much, so the lowest doesn't show how mobile it is. A hop's barrier is r²SCAN's highest saddle over the start, with no zero-point energy or correction for images. Where it has several, those within 0.1 eV of that one were tested too, and some lower ones, as where its prefactor is large. Its rate adds the waiting time over any of them that lengthens the wait by a quarter or more in some method. An untested one may still be the slowest. A rate is along that one way, and counts no time in any minimum but the start. A hop's end may fall further. A single hop may be undone, so these aren't the activation energies of diffusion. Climbing-image nudged elastic bands (NEBs) ran towards the likeliest neighbouring minima. A saddle was sought at each hump, and any that converged was relaxed down both sides, until saddles, or NEBs with no hump, joined the two ends, or a few rounds had run. The lowest hops found are given, with each sort of end in turn. Rates are from harmonic transition-state theory with quantum modes and no thermal expansion, times Skodje and Truhlar's tunnelling factor for a parabolic barrier. A prefactor is one saddle's rate divided by exp(−barrier/kT), so it includes the zero-point energy, which the barrier leaves out. Every method's rate has r²SCAN's prefactor, in which any other mode within 15 cm⁻¹ of zero counts as 15. The modes are the whole cell's, at the lower cutoff. Structures and charges are r²SCAN's. A way that was still unjoined after a few rounds of NEBs was dropped, unless those put it under every joined hop, in which case more were run. In, Ga and Zn count as bonded to O, F or N within 2.65, 2.35 and 2.5 Å, and to Cl within 0.35 more. Two anions are bonded within 2.1 Å, or 2.3 with Cl. A metal's count of O leaves out an added O₂. Its bond to O is broken or made if it passes that length by 0.15 Å on both sides.", "film's_making": "The film is modelled by 8 cubic, periodic and stoichiometric cells of 162 atoms, with no surface and no hydrogen of their own. A learned potential cooled each from a melt, at 30 K/ps from 1,900 to 700 K, at no pressure. Most compositions were cooled more slowly, but those like this one then tend to crystallise. r²SCAN relaxed the cells to zero pressure, though a cube keeps a shear stress of about 1 GPa, and aged them: it put a vacancy (neutral, and +2) or a proton at each O, or a hydride beside each metal atom, relaxed, undid that and relaxed again, and kept any form that was over 0.04 eV lower with no O–O or metal–metal bond. A wider search can still find lower ones. A sputtered or ALD film isn't made so, and its structure may differ.", "known_errors": "At 14 sites of seven such defects in two compositions, r²SCAN's search was repeated with about twice the starts and paths. Two, of F and Cl in an O's place, found lower starts and hadn't ended. Of the others' 14 lowest barriers, eight stayed within 0.05 eV, and six fell, by 3 to 23%, so a lower hop is often missed. Converged again in cells four times as large, in r²SCAN at the lower cutoff, 13 barriers moved by 0.06 eV (root mean square; 4% of their mean), and one of them by about 20%. Another, which moves 26 atoms, didn't converge there. At the same structures, 94 r²SCAN barriers, none of them O₂'s, differed in VASP by 0.05 eV (root mean square; 4% of their mean), and the oxide ion's by 9%. Against the RPA at the same structures, 131 barriers of F, Cl, N₂ and the oxide ion differed by 8% in r²SCAN, 4% in HSE06, 5% in DD-PBE0 and 14% in HISS (root mean squares, over their mean of 1.3 eV). These defects' prefactors weren't tested, and nor was the harmonic approximation.", "lab_check": "We know of no measured barrier or rate that is surely this defect's, so these values are unchecked.", "cell": {"atoms": "In18 Ga18 Zn36 O90", "side_Å": 12.83, "film's_density_g/cm³": 5.67}, "site": "cell 5, site 81, an O that was chosen at random, apart from its cell's others", "charges": [{"charge": "−1", "start": {"it_is": "a chloride ion", "its_anions": [{"atom": "Cl", "its_metals_(and_how_many_O_each_has)": "In at 2.60 Å (5 O), Zn at 2.66 Å (4 O), In at 2.84 Å (5 O)", "Bader_charge_e": -0.69}]}, "search": "21 relaxations at neighbouring places, 29 NEBs and 25 saddles, some of which may be the same", "hops": [{"hop": "Cl moves to another place", "its_move_Å": 3.68, "its_metals": {"kept": "none", "lost": "In2Zn", "gained": "InGa"}, "saddles_on_the_way": 1, "film's_change": {"furthest_move": "Cl by 3.68 Å", "move_over_0.5_Å": "1 Cl, 2 Zn and 3 O", "bonds_broken": "2 Zn–O", "bonds_made": "2 Zn–O"}, "saddle": {"its_unstable_mode_moves_most": "Cl", "its_anions": [{"atom": "Cl", "its_metals_(and_how_many_O_each_has)": "In at 2.69 Å (5 O)", "Bader_charge_e": -0.71}], "atoms_within_3.5_Å_of_the_moving_Cl_xyz": "Cl 0.00 0.00 0.00; In -0.98 -2.06 1.43; Ga -1.34 1.22 2.31; O -0.94 -0.46 2.76; O 2.49 1.56 0.34; O -2.47 -1.82 -0.13; O -0.11 -2.53 -1.76; In 1.45 2.72 -1.00; Ga -1.91 -2.13 -1.84; Zn 3.45 -0.10 -0.14; O -0.39 2.79 2.02; Ga 2.51 1.11 2.15; O 1.32 1.61 -2.80", "imaginary_wavenumber_cm⁻¹": 79}, "end": {"it_is": "a chloride ion", "its_anions": [{"atom": "Cl", "its_metals_(and_how_many_O_each_has)": "Ga at 2.49 Å (4 O), In at 2.68 Å (5 O)", "Bader_charge_e": -0.68}]}, "end_over_the_start_eV": {"r²SCAN": 0.27, "HSE06": 0.19, "DD-PBE0": 0.19, "HISS": 0.17, "HSE06, relaxed": 0.18}, "barrier_eV": {"r²SCAN": 0.77, "HSE06": 0.71, "DD-PBE0": 0.72, "HISS": 0.73, "HSE06, relaxed": 0.72}, "barrier's_range_across_methods": {"eV": 0.05, "percent_of_their_mean": 7}, "zero-point_change_eV": 0.01, "rates": {"100 °C": {"prefactor_THz": 6.8, "log10_of_the_rate_per_second": {"r²SCAN": 2.5, "HSE06": 3.2, "DD-PBE0": 3.1, "HISS": 3.0, "HSE06, relaxed": 3.1}, "range_in_decades": 0.7}, "250 °C": {"prefactor_THz": 7.5, "log10_of_the_rate_per_second": {"r²SCAN": 5.5, "HSE06": 6.0, "DD-PBE0": 5.9, "HISS": 5.8, "HSE06, relaxed": 6.0}, "range_in_decades": 0.5}, "400 °C": {"prefactor_THz": 7.8, "log10_of_the_rate_per_second": {"r²SCAN": 7.1, "HSE06": 7.5, "DD-PBE0": 7.5, "HISS": 7.4, "HSE06, relaxed": 7.5}, "range_in_decades": 0.4}}}, {"hop": "Cl moves to another place", "its_move_Å": 3.7, "its_metals": {"kept": "Zn", "lost": "In2", "gained": "InZn"}, "saddles_on_the_way": 1, "film's_change": {"furthest_move": "Cl by 3.70 Å", "move_over_0.5_Å": "1 Cl, 6 O and 4 Zn", "bonds_broken": "4 Zn–O", "bonds_made": "4 Zn–O"}, "saddle": {"its_unstable_mode_moves_most": "Cl", "its_anions": [{"atom": "Cl", "its_metals_(and_how_many_O_each_has)": "Zn at 2.25 Å (3 O), Zn at 2.42 Å (4 O), Ga at 2.46 Å (4 O), Zn at 2.61 Å (4 O)", "Bader_charge_e": -0.66}], "atoms_within_3.5_Å_of_the_moving_Cl_xyz": "Cl 0.00 0.00 0.00; Zn 1.77 -1.07 0.89; Zn -1.63 1.59 -0.81; Ga 0.06 -0.91 -2.29; Zn -0.86 0.30 2.45; O -1.96 1.30 1.19; O 0.46 -2.36 -1.14; O -1.36 0.44 -2.42; O 1.05 -0.45 2.59; Zn 1.99 1.54 -1.34; O 2.69 0.88 0.47; O 1.56 0.16 -2.61; O 0.46 2.87 -1.03; Zn -1.05 -3.00 -0.29", "imaginary_wavenumber_cm⁻¹": 39}, "end": {"it_is": "a chloride ion", "its_anions": [{"atom": "Cl", "its_metals_(and_how_many_O_each_has)": "Zn at 2.37 Å (3 O), Zn at 2.51 Å (4 O), In at 2.61 Å (5 O)", "Bader_charge_e": -0.69}]}, "end_over_the_start_eV": {"r²SCAN": 1.79, "HSE06": 1.7, "DD-PBE0": 1.69, "HISS": 1.72, "HSE06, relaxed": 1.69}, "barrier_eV": {"r²SCAN": 2.41, "HSE06": 2.33, "DD-PBE0": 2.33, "HISS": 2.39, "HSE06, relaxed": 2.32}, "barrier's_range_across_methods": {"eV": 0.09, "percent_of_their_mean": 4}, "zero-point_change_eV": 0.02, "rates": {"100 °C": {"prefactor_THz": 1.1, "log10_of_the_rate_per_second": {"r²SCAN": -20.5, "HSE06": -19.4, "DD-PBE0": -19.4, "HISS": -20.2, "HSE06, relaxed": -19.3}, "range_in_decades": 1.2}, "250 °C": {"prefactor_THz": 1.2, "log10_of_the_rate_per_second": {"r²SCAN": -11.1, "HSE06": -10.3, "DD-PBE0": -10.4, "HISS": -10.9, "HSE06, relaxed": -10.3}, "range_in_decades": 0.8}, "400 °C": {"prefactor_THz": 1.3, "log10_of_the_rate_per_second": {"r²SCAN": -5.9, "HSE06": -5.3, "DD-PBE0": -5.3, "HISS": -5.8, "HSE06, relaxed": -5.3}, "range_in_decades": 0.6}}}], "barriers_of_the_other_hops_that_were_found,_in_r²SCAN_at_the_lower_cutoff_eV": [2.5, 2.75, 2.99, 3.01]}], "note_on_the_runs": "A run of rough relaxations has up to four, with the time of all and the steps of the longest.", "run_times": ["rough r²SCAN relaxations of a search, in our DFT code, 6 runs (163 atoms): 280 to 760 s each on 4 vCPUs (AMD EPYC, Intel Xeon).", "rough r²SCAN bands, with their saddles and descents, in our DFT code, 29 runs (163 atoms): 197 to 3,642 s each on 4 vCPUs (AMD EPYC, Intel Xeon).", "r²SCAN saddle search and single point, in our DFT code, 2 runs (163 atoms): 447 to 448 s each on 8 vCPUs (AMD EPYC).", "single points in HSE06, DD-PBE0, HISS, with the search for lower states, in our DFT code, 3 runs (163 atoms): 44 to 56 s each on one H100.", "HSE06 saddle search and single point, in our DFT code (163 atoms): 32 s on one H100.", "r²SCAN relaxation and single point, in our DFT code, 2 runs (163 atoms): 377 to 516 s each on 8 vCPUs (AMD EPYC, Intel Xeon).", "single points in HSE06, DD-PBE0, HISS, with the search for lower states, in our DFT code (163 atoms): 774 s on 16 vCPUs (AMD EPYC).", "HSE06 relaxation and single point, in our DFT code (163 atoms): 22 s on one H100.", "the whole cell's rough r²SCAN force constants, by finite differences, in our DFT code, 3 runs (163 atoms): 177 to 191 s each on one H100.", "HSE06 saddle search and single point, in our DFT code (163 atoms): 1,479 s on 16 vCPUs (AMD EPYC).", "HSE06 relaxation and single point, in our DFT code (163 atoms): 548 s on 16 vCPUs (Intel Xeon)."]}